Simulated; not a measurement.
{"formula": "LaIr4Ga", "space_group": "P6/mmm", "property": "plasma frequency and Fermi velocity", "method": {"name": "r²SCAN", "program": "The DFT code and BoltzTraP2 26.3.1", "known_error": "In our tests on 28 metals, its plasma frequencies missed the measured ones by 13% in the median and were mostly too high, most of all in the magnets Fe and FeSn, at 1.7 and 2.6 times the measured."}, "notes": ["BoltzTraP2 interpolated the bands from 3536 irreducible k-points. The sums over the Fermi surface are at 300 K, without spin–orbit coupling. The plasma frequency is Drude's, unscreened. All electrons are taken to have one mean free path λ, which isn't calculated. Correlations that make electrons heavier are left out."], "values": {"plasma_frequency_eV": 3.4, "rms_fermi_velocity_1e5_m_per_s": 3.62, "resistivity_times_mean_free_path_1e-16_ohm_m2": 16.6, "lowest_plasma_frequency_eV": 3.01, "highest_plasma_frequency_eV": 4.07, "resistivity_times_mean_free_path_along_best_axis_1e-16_ohm_m2": 13.2, "resistivity_times_mean_free_path_along_worst_axis_1e-16_ohm_m2": 19.1}, "structure": {"cell": {"a": 5.472, "c": 8.195}, "sites": [["La", "1a", 0, 0, 0], ["La", "1b", 0, 0, 0.5], ["Ir", "2c", "1/3", "2/3", 0], ["Ir", "6i", 0.5, 0, 0.254], ["Ga", "2d", "1/3", "2/3", 0.5]], "relaxed_in": "r²SCAN", "starting_structure": "a guess, made by putting other elements into another crystal's structure, and relaxing or resizing it with learned potentials"}, "ground_state": {"method": "r²SCAN", "program": "dft", "energy_above_hull_meV_per_atom": 4, "magnetic_order": "none"}, "notes_on_the_results": {"notes": ["The plasma frequency is 3.01 eV in the ab plane and 4.07 along c, with a root mean square of 3.40. On their own k-mesh, these sums have 0.60 states per eV and atom at the Fermi level.", "The resistivity times λ is 19.1 × 10⁻¹⁶ Ω m² in the ab plane and 13.2 along c, with a harmonic mean of 16.6.", "The remaining notes are on the crystal's structure and ground state.", "Spin–orbit coupling takes the ground state's density of states at the Fermi level from 0.60 to 0.72 per eV per atom."]}, "run_times": {"this_property": ["r²SCAN single point with band energies (12 atoms, 245 k-points, bands at 48 k-points): 18 s on 4 vCPUs (AMD EPYC).", "r²SCAN single point with band energies, 14 runs (12 atoms, 245 k-points): from 10 s (bands at 95 k-points) to 46 s (bands at 884 k-points) on 16 vCPUs, summing to 5.9 min.", "BoltzTraP2, band interpolation and Boltzmann transport, 5 runs (12 atoms, 10 bands): from 4 s (48 irreducible k-points) to 19 s (1,296 irreducible k-points) on 4 vCPUs (AMD EPYC), summing to 40 s.", "BoltzTraP2, band interpolation and Boltzmann transport (12 atoms, 10 bands, 3,536 irreducible k-points): 79 s on 32 vCPUs (AMD EPYC).", "Together these used 2.3 vCPU-hours."]}}